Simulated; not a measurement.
{"formula": "NbIrS4", "space_group": "Pmn2_1", "property": "phonon spectrum", "method": {"name": "harmonic phonons by finite displacements in r²SCAN+rVV10", "program": "The DFT code for the forces and phonopy 4.13 for the interpolation, with our own scripts for the force constants and sums", "known_error": "In our tests of r²SCAN on insulators without moments, the highest optical frequency at Γ, without any longitudinal shift, was typically 1.3% from the measured one (91 crystals) and the entropy at 298 K 1.2% (62), with nine in ten within about 6 and 4%, but one soft polar mode was 30% too low."}, "notes": ["The force constants are from frozen waves at 8 distinct wavevectors, on a superlattice that is at least 6 Å across.", "The LO–TO splitting is from Born charges and ε∞ found by perturbation theory with r²SCAN.", "The sums over the modes are given whether or not the crystal survives to each temperature, and leave out anharmonicity and thermal expansion.", "An instability between the calculated wavevectors could be missed, as could a weak one to a uniform strain.", "The Debye temperature is that of a Debye spectrum with the same mean frequency, and can lie far from the usual one, which rests on the sound waves.", "The dispersion's lines are in the reciprocal axes of the conventional cell, and run from Γ up to the wave that doubles the primitive cell. A point with * is interpolated, which is least sure for the lowest branches, and can make a real mode imaginary. At ζ = 0 the longitudinal modes have their shift for that direction. On a superlattice under 10 Å across, a low mode with * can be off by half or more, as one was in our test of HfVGe.", "Wavevectors q are in the reciprocal axes of the conventional cell.", "The values leave out spin–orbit coupling."], "caution": "Some of these results are doubtful; see the notes after them.", "structure": {"cell": {"a": 3.474, "b": 11.287, "c": 11.796}, "sites": [["Ir", "2a", 0, 0.0348, 0], ["Ir", "2a", 0, 0.2421, 0.496], ["Nb", "2a", 0, 0.5507, 1.0029], ["Nb", "2a", 0, 0.7575, 0.4954], ["S", "2a", 0, 0.0583, 0.3949], ["S", "2a", 0, 0.1867, 0.8596], ["S", "2a", 0, 0.3487, 0.1102], ["S", "2a", 0, 0.3921, 0.6385], ["S", "2a", 0, 0.5555, 0.3895], ["S", "2a", 0, 0.7003, 0.8656], ["S", "2a", 0, 0.8513, 0.1004], ["S", "2a", 0, 0.9093, 0.6308]], "relaxed_in": "r²SCAN+rVV10", "starting_structure": "a guess, made by putting other elements into another crystal's structure, and relaxing or resizing it with learned potentials"}, "values": {"has_imaginary_modes": false, "highest_frequency_cm-1": 440, "optical_frequencies_at_gamma_cm-1": [16, 32, 47, 62, 65, 77, 78, 84, 89, 89, 90, 111, 113, 124, 130, 141, 143, 145, 145, 151, 151, 171, 172, 205, 207, 248, 249, 254, 255, 259, 262, 267, 269, 277, 280, 280, 281, 292, 293, 296, 297, 299, 299, 300, 300, 318, 318, 320, 321, 332, 333, 337, 338, 339, 343, 343, 345, 353, 353, 371, 372, 382, 386, 388, 390, 426, 427, 438, 440], "frequencies_at_zone_boundary_cm-1": {"q = (0, 0, 1/2)": [11, 11, 23, 23, 33, 33, 65, 65, 78, 78, 85, 85, 89, 89, 112, 112, 127, 127, 142, 142, 145, 145, 151, 151, 171, 171, 206, 206, 248, 248, 255, 255, 260, 260, 268, 268, 278, 278, 280, 280, 293, 293, 297, 297, 299, 299, 300, 300, 319, 319, 321, 321, 332, 332, 338, 338, 341, 341, 344, 344, 353, 353, 372, 372, 383, 383, 390, 390, 426, 426, 439, 439], "q = (0, 1/2, 0)": [22, 24, 40, 46, 46, 55, 56, 61, 65, 66, 92, 92, 92, 93, 108, 112, 114, 115, 118, 125, 147, 147, 171, 172, 187, 188, 190, 193, 249, 251, 253, 253, 260, 263, 268, 270, 276, 279, 284, 285, 290, 291, 297, 297, 298, 298, 299, 299, 317, 318, 322, 323, 332, 333, 337, 338, 339, 341, 352, 353, 353, 360, 371, 372, 382, 387, 388, 389, 428, 431, 435, 437], "q = (0, 1/2, 1/2)": [35, 35, 42, 42, 44, 44, 58, 58, 66, 66, 92, 92, 93, 93, 112, 112, 113, 113, 121, 121, 147, 147, 171, 171, 188, 188, 191, 191, 250, 250, 253, 253, 262, 262, 269, 269, 277, 277, 285, 285, 291, 291, 297, 297, 298, 298, 298, 298, 318, 318, 323, 323, 332, 332, 338, 338, 340, 340, 353, 353, 355, 355, 371, 371, 384, 384, 389, 389, 430, 430, 436, 436], "q = (1/2, 0, 0)": [100, 100, 102, 102, 116, 116, 118, 118, 141, 141, 142, 142, 154, 154, 155, 155, 192, 192, 193, 193, 197, 197, 197, 197, 238, 238, 242, 242, 265, 265, 267, 267, 281, 281, 282, 282, 292, 292, 294, 294, 304, 304, 305, 305, 309, 309, 314, 314, 325, 325, 326, 326, 339, 339, 339, 339, 348, 348, 349, 349, 366, 366, 370, 370, 382, 382, 384, 384, 419, 419, 423, 423], "q = (1/2, 0, 1/2)": [100, 100, 102, 102, 117, 117, 117, 117, 141, 141, 142, 142, 154, 154, 155, 155, 192, 192, 193, 193, 197, 197, 197, 197, 239, 239, 241, 241, 265, 265, 267, 267, 281, 281, 282, 282, 292, 292, 294, 294, 304, 304, 305, 305, 309, 309, 314, 314, 324, 324, 327, 327, 339, 339, 339, 339, 348, 348, 349, 349, 366, 366, 370, 370, 382, 382, 384, 384, 419, 419, 423, 423], "q = (1/2, 1/2, 0)": [100, 100, 103, 103, 116, 116, 118, 118, 142, 142, 143, 143, 152, 152, 153, 153, 192, 192, 193, 193, 197, 197, 197, 197, 239, 239, 241, 241, 267, 267, 270, 270, 278, 278, 279, 279, 294, 294, 296, 296, 301, 301, 305, 305, 311, 311, 314, 314, 322, 322, 324, 324, 339, 339, 341, 341, 348, 348, 349, 349, 367, 367, 370, 370, 383, 383, 385, 385, 418, 418, 422, 422], "q = (1/2, 1/2, 1/2)": [100, 100, 103, 103, 117, 117, 118, 118, 142, 142, 143, 143, 152, 152, 153, 153, 192, 192, 193, 193, 197, 197, 197, 197, 239, 239, 241, 241, 267, 267, 270, 270, 278, 278, 279, 279, 294, 294, 296, 296, 301, 301, 305, 305, 311, 311, 314, 314, 322, 322, 324, 324, 340, 340, 341, 341, 348, 348, 349, 349, 366, 366, 370, 370, 383, 383, 385, 385, 418, 418, 422, 422]}, "dispersion_cm-1": {"(ζ, 0, 0)": {"ζ = 0": [0, 0, 0, 16, 32, 47, 62, 65, 77, 78, 84, 89, 89, 94, 111, 113, 124, 130, 141, 143, 145, 151, 151, 171, 172, 205, 207, 239, 248, 249, 254, 259, 261, 267, 268, 271, 277, 280, 280, 281, 292, 293, 296, 298, 299, 300, 300, 304, 318, 318, 320, 321, 332, 333, 337, 338, 339, 343, 343, 345, 353, 353, 371, 372, 381, 386, 388, 390, 426, 427, 438, 440], "ζ = 1/4*": [60, 63, 85, 86, 90, 90, 109, 111, 127, 127, 132, 134, 145, 146, 149, 149, 164, 164, 167, 167, 176, 176, 190, 192, 232, 232, 241, 242, 267, 268, 269, 270, 273, 274, 277, 278, 286, 288, 289, 291, 291, 294, 297, 299, 303, 305, 308, 309, 315, 318, 320, 321, 327, 328, 330, 330, 343, 343, 351, 351, 358, 359, 365, 366, 377, 380, 383, 384, 422, 424, 427, 428], "ζ = 1/2": [100, 100, 102, 102, 116, 116, 118, 118, 141, 141, 142, 142, 154, 154, 155, 155, 192, 192, 193, 193, 197, 197, 197, 197, 238, 238, 242, 242, 265, 265, 267, 267, 281, 281, 282, 282, 292, 292, 294, 294, 304, 304, 305, 305, 309, 309, 314, 314, 325, 325, 326, 326, 339, 339, 339, 339, 348, 348, 349, 349, 366, 366, 370, 370, 382, 382, 384, 384, 419, 419, 423, 423]}, "(0, ζ, 0)": {"ζ = 0": [0, 0, 0, 16, 32, 47, 62, 65, 77, 78, 84, 89, 89, 90, 111, 113, 124, 130, 141, 143, 145, 145, 151, 154, 171, 172, 205, 207, 249, 251, 254, 255, 259, 262, 267, 269, 277, 280, 281, 282, 292, 293, 296, 297, 299, 299, 300, 300, 318, 320, 320, 321, 331, 333, 337, 338, 339, 343, 345, 353, 353, 359, 372, 372, 382, 386, 388, 391, 426, 427, 438, 440], "ζ = 1/4*": [8, 23, 39, 39, 41, 43, 47, 61, 67, 72, 91, 92, 93, 101, 112, 113, 115, 116, 125, 132, 146, 146, 170, 171, 172, 173, 200, 203, 249, 251, 254, 254, 260, 262, 267, 269, 276, 279, 283, 284, 291, 292, 297, 297, 298, 299, 299, 300, 317, 319, 321, 322, 332, 333, 337, 338, 339, 342, 348, 353, 353, 360, 372, 372, 382, 386, 388, 390, 427, 428, 437, 439], "ζ = 1/2": [22, 24, 40, 46, 46, 55, 56, 61, 65, 66, 92, 92, 92, 93, 108, 112, 114, 115, 118, 125, 147, 147, 171, 172, 187, 188, 190, 193, 249, 251, 253, 253, 260, 263, 268, 270, 276, 279, 284, 285, 290, 291, 297, 297, 298, 298, 299, 299, 317, 318, 322, 323, 332, 333, 337, 338, 339, 341, 352, 353, 353, 360, 371, 372, 382, 387, 388, 389, 428, 431, 435, 437]}, "(0, 0, ζ)": {"ζ = 0": [0, 0, 0, 16, 32, 47, 62, 65, 77, 78, 84, 89, 89, 90, 111, 113, 124, 130, 141, 143, 145, 145, 151, 151, 171, 172, 205, 207, 248, 249, 254, 255, 259, 261, 267, 269, 277, 280, 281, 281, 293, 294, 296, 297, 299, 299, 300, 300, 318, 318, 320, 321, 331, 333, 337, 339, 340, 343, 343, 345, 353, 353, 371, 372, 381, 386, 389, 390, 426, 427, 438, 440], "ζ = 1/4*": [6, 12, 15, 18, 29, 44, 63, 65, 77, 78, 84, 88, 89, 90, 112, 112, 125, 129, 141, 143, 145, 145, 151, 151, 171, 172, 205, 207, 248, 249, 254, 255, 259, 261, 267, 268, 277, 280, 281, 281, 293, 294, 297, 297, 299, 299, 300, 300, 318, 319, 320, 321, 332, 333, 338, 339, 340, 342, 343, 345, 353, 353, 372, 372, 382, 385, 389, 390, 426, 427, 438, 439], "ζ = 1/2": [11, 11, 23, 23, 33, 33, 65, 65, 78, 78, 85, 85, 89, 89, 112, 112, 127, 127, 142, 142, 145, 145, 151, 151, 171, 171, 206, 206, 248, 248, 255, 255, 260, 260, 268, 268, 278, 278, 280, 280, 293, 293, 297, 297, 299, 299, 300, 300, 319, 319, 321, 321, 332, 332, 338, 338, 341, 341, 344, 344, 353, 353, 372, 372, 383, 383, 390, 390, 426, 426, 439, 439]}}, "density_of_states": {"bin_width_cm-1": 25, "percent_of_modes": [0, 2, 3, 4, 7, 6, 5, 7, 1, 4, 8, 13, 13, 10, 7, 6, 3, 3]}, "mean_frequency_cm-1": 255, "mean_frequency_by_element_cm-1": {"Ir": 160, "Nb": 189, "S": 296}, "debye_temperature_of_the_mean_frequency_K": 490, "widest_gap_cm-1": 27, "branch_groups": [{"branches": 68, "range_cm-1": [0, 391], "kinetic_energy_percent": {"S": 66, "Ir": 17, "Nb": 17}}, {"branches": 4, "range_cm-1": [418, 440], "kinetic_energy_percent": {"S": 78, "Nb": 19}}], "zero_point_energy_meV_per_atom": 47.5, "vibrational_free_energy_meV_per_atom": {"50 K": 47, "100 K": 45, "200 K": 33, "298 K": 13, "600 K": -92, "1000 K": -288}, "vibrational_entropy_J_per_K_mol_atoms": {"50 K": 1.8, "100 K": 6.2, "200 K": 16.3, "298 K": 24.4, "600 K": 40.6, "1000 K": 53.0}, "isochoric_heat_capacity_J_per_K_mol_atoms": {"50 K": 3.6, "100 K": 10.1, "200 K": 18.6, "298 K": 21.7, "600 K": 24.1, "1000 K": 24.6}, "isochoric_specific_heat_at_298_K_J_per_g_K": 0.315, "mean_on_site_force_constant_N_per_m": {"Ir": 369, "Nb": 253, "S": 178}, "rms_displacement_along_one_axis_at_298_K_Å": {"Ir": 0.067, "Nb": 0.08, "S": 0.081}, "rms_displacement_along_one_axis_at_0_K_Å": {"Ir": 0.027, "Nb": 0.036, "S": 0.046}, "rms_displacement_by_axis_at_298_K_Å": {"Ir": {"a": 0.054, "b": 0.066, "c": 0.079}, "Nb": {"a": 0.068, "b": 0.073, "c": 0.096}, "S": {"a": 0.073, "b": 0.082, "c": 0.087}}}, "ground_state": {"method": "r²SCAN+rVV10", "program": "dft", "energy_above_hull_meV_per_atom": 0, "magnetic_order": "none"}, "notes_on_the_results": {"notes": ["The optical frequencies at Γ are without the shift of the longitudinal modes, which takes none above the highest.", "The zone's boundary is listed only where a wave doubles the cell. The softest mode there has 47% of its kinetic energy on Ir, 31% on S and 22% on Nb, and moves the atoms mostly along b.", "The displacements are rough, since they rest on long waves that slide layers, chains or molecules past one another.", "The remaining notes are on the crystal's structure and ground state.", "Learned potentials relaxed some other structures of this formula and put them higher, and DFT didn't calculate them, so one may still be lower.", "In r²SCAN+rVV10, a gap as narrow as this crystal's is often half the real one, or less."]}, "run_times": {"this_property": ["r²SCAN+rVV10 single point, 193 runs: from 19 s (24 atoms, 128 k-points) to 3.3 min (48 atoms, 64 k-points) on 16 vCPUs, summing to 5.5 h.", "r²SCAN DFPT permittivity and Born charges with their ground state (24 atoms, 96 k-points, further k-points of its own for the field's response): 5.8 min on 16 vCPUs (Intel Xeon).", "phonopy, phonon spectrum and thermal properties from given force constants (24 atoms): 4 s on 4 vCPUs (AMD EPYC).", "phonopy, phonon density of states from given force constants (24 atoms): 2 s on 4 vCPUs (AMD EPYC).", "phonopy, phonon dispersion from given force constants (24 atoms): 1 s on 4 vCPUs (AMD EPYC).", "Together these used 89 vCPU-hours."]}}